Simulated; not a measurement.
{"series": "Ordered monolayers: R = phenyl; bare Pd(111); 3.81 molecules per nm²", "what_changes": "the head", "about": "These values are gathered from the members' own records, and the series may have further members that aren't given here. A pair of members is compared in the methods that have both. The methods disagree on it if two put it in opposite orders, each by more than any stated margin, and it's otherwise too close to tell if one is within that margin. Signs are counted likewise. A percentage is null where the mean size is within the margin. Agreement between methods doesn't show that they're right.", "quantities": [{"quantity": "the energy of the equation, per molecule, in eV", "methods_and_checks": ["Plane-wave PAW DFT in VASP 6.6.1, at 0 K with no vibrations. rev-vdW-DF2 relaxed the structures, and r²SCAN+rVV10, optB88-vdW and BEEF-vdW are single points on those. These calculations missed our marks against measured monolayers, as their changes of work function are off by 69 to 87%, mostly too negative, and their energies are unchecked. A second, harder search of 55 random layers found a packing over 0.1 eV lower for 3 of them, by up to 0.3 eV (16%). It moved their changes of work function, which depend strongly on the packing, by about 0.14 eV (12%) on average, and by up to 1.6 eV."], "members": [{"member": "R–COOH → RCOO* + ½ H₂", "rev-vdW-DF2": -0.61, "r²SCAN+rVV10": -0.79, "optB88-vdW": -0.8, "BEEF-vdW": -0.26}, {"member": "R–NH₂ → RNH₂*", "note": "Not every molecule has a bond to the face, going by distances. A ring has leant over, and binds the metal through its own carbons, so its values are unlike an upright layer's, which in BEEF-vdW is often the lower.", "rev-vdW-DF2": -1.37, "r²SCAN+rVV10": -1.6, "optB88-vdW": -1.34, "BEEF-vdW": -0.52}, {"member": "R–PO(OH)₂ → RPO₃H* + ½ H₂", "rev-vdW-DF2": -1.35, "r²SCAN+rVV10": -1.59, "optB88-vdW": -1.6, "BEEF-vdW": -0.84}, {"member": "R–SH → RS* + ½ H₂", "rev-vdW-DF2": -1.88, "r²SCAN+rVV10": -2.08, "optB88-vdW": -1.92, "BEEF-vdW": -1.17}], "agreement": {"margin": 0.1, "all methods": {"on_each_member's_sign": {"agree": 4, "disagree": 0}, "on_each_pair's_order": {"agree": 5, "disagree": 0, "too_close_to_tell": 1}}, "r²SCAN+rVV10 against rev-vdW-DF2": {"on_each_member's_sign": {"agree": 4, "disagree": 0}, "on_each_pair's_order": {"agree": 5, "disagree": 0, "too_close_to_tell": 1}, "mean_difference": -0.213, "mean_absolute_difference_as_percent_of_the_mean_size": 16.3, "mean_absolute_difference_in_changes_between_members_as_percent_of_their_mean_size": 5.5}, "optB88-vdW against rev-vdW-DF2": {"on_each_member's_sign": {"agree": 4, "disagree": 0}, "on_each_pair's_order": {"agree": 5, "disagree": 0, "too_close_to_tell": 1}, "mean_difference": -0.113, "mean_absolute_difference_as_percent_of_the_mean_size": 9.8, "mean_absolute_difference_in_changes_between_members_as_percent_of_their_mean_size": 25.8}, "BEEF-vdW against rev-vdW-DF2": {"on_each_member's_sign": {"agree": 4, "disagree": 0}, "on_each_pair's_order": {"agree": 5, "disagree": 0, "too_close_to_tell": 1}, "mean_difference": 0.605, "mean_absolute_difference_as_percent_of_the_mean_size": 46.4, "mean_absolute_difference_in_changes_between_members_as_percent_of_their_mean_size": 44.4}}}, {"quantity": "the change of work function, in eV", "methods_and_checks": ["Plane-wave PAW DFT in VASP 6.6.1, at 0 K with no vibrations. rev-vdW-DF2 relaxed the structures, and r²SCAN+rVV10, optB88-vdW and BEEF-vdW are single points on those. These calculations missed our marks against measured monolayers, as their changes of work function are off by 69 to 87%, mostly too negative, and their energies are unchecked. A second, harder search of 55 random layers found a packing over 0.1 eV lower for 3 of them, by up to 0.3 eV (16%). It moved their changes of work function, which depend strongly on the packing, by about 0.14 eV (12%) on average, and by up to 1.6 eV."], "members": [{"member": "R–COOH → RCOO* + ½ H₂", "rev-vdW-DF2": -1.43, "r²SCAN+rVV10": -1.36, "optB88-vdW": -1.39, "BEEF-vdW": -1.23}, {"member": "R–NH₂ → RNH₂*", "note": "Not every molecule has a bond to the face, going by distances. A ring has leant over, and binds the metal through its own carbons, so its values are unlike an upright layer's, which in BEEF-vdW is often the lower.", "rev-vdW-DF2": -2.08, "r²SCAN+rVV10": -2.08, "optB88-vdW": -2.07, "BEEF-vdW": -1.94}, {"member": "R–PO(OH)₂ → RPO₃H* + ½ H₂", "rev-vdW-DF2": -1.34, "r²SCAN+rVV10": -1.24, "optB88-vdW": -1.31, "BEEF-vdW": -1.1}, {"member": "R–SH → RS* + ½ H₂", "rev-vdW-DF2": -1.65, "r²SCAN+rVV10": -1.56, "optB88-vdW": -1.6, "BEEF-vdW": -1.44}], "agreement": {"margin": 0.3, "all methods": {"on_each_member's_sign": {"agree": 4, "disagree": 0}, "on_each_pair's_order": {"agree": 3, "disagree": 0, "too_close_to_tell": 3}}, "r²SCAN+rVV10 against rev-vdW-DF2": {"on_each_member's_sign": {"agree": 4, "disagree": 0}, "on_each_pair's_order": {"agree": 4, "disagree": 0, "too_close_to_tell": 2}, "mean_difference": 0.065, "mean_absolute_difference_as_percent_of_the_mean_size": 4.0, "mean_absolute_difference_in_changes_between_members_as_percent_of_their_mean_size": 13.1}, "optB88-vdW against rev-vdW-DF2": {"on_each_member's_sign": {"agree": 4, "disagree": 0}, "on_each_pair's_order": {"agree": 3, "disagree": 0, "too_close_to_tell": 3}, "mean_difference": 0.0325, "mean_absolute_difference_as_percent_of_the_mean_size": 2.0, "mean_absolute_difference_in_changes_between_members_as_percent_of_their_mean_size": 5.3}, "BEEF-vdW against rev-vdW-DF2": {"on_each_member's_sign": {"agree": 4, "disagree": 0}, "on_each_pair's_order": {"agree": 4, "disagree": 0, "too_close_to_tell": 2}, "mean_difference": 0.198, "mean_absolute_difference_as_percent_of_the_mean_size": 12.2, "mean_absolute_difference_in_changes_between_members_as_percent_of_their_mean_size": 12.7}}}]}